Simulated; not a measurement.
{"reaction": "Mo((CH3)3CN)2Cl2 + CH3 → Mo(CH3C(CH2)(CH3)N)((CH3)3CN)Cl2 + CH4", "what": "Abstraction in the gas: CH3 takes H from C.", "abbreviations": {"(CH3)3CN": "tert-butylimido, bound by N"}, "about": "One reaction of two uncharged molecules in the gas. The first is a precursor for atomic layer or chemical vapour deposition, a fragment of one or the product of its earlier exchanges, and the other a co-reactant, etchant, by-product or radical that it may meet. Such reactions run where doses overlap, and are only analogues of those on a surface. The reaction was listed by rule, so the same pair may react faster in another way, and its molecules may never have been made. Each is taken as a monomer, though some, such as BH3 and many of Al's, dimerise. Formulas show which atoms are joined, and no multiple bonds.", "method": {"program": "PySCF 2.15.1, in Gaussian basis sets with density fitting. Elements beyond Kr have scalar-relativistic core potentials, and lighter ones no relativity.", "search": "The learned potential OrbMol-v2 searched each molecule's shapes, conformers and spins. It sought the path from random guesses with the bonds half made, and by drawing the free molecules together, and followed each saddle down on both sides. Isomers of one complex are taken to interconvert freely.", "structures": "The lowest few forms of each molecule and the lowest path's saddles were relaxed in ωB97X-D3(BJ), in def2-TZVP with def2-SVP on C and H. So were that path's intermediates, and the reactants' complex and the deepest one where the potential binds them by over 34 kJ/mol, in one whole spin. That functional also gave the harmonic vibrations (by finite differences), the dipoles, the Mayer bond orders and the Hirshfeld charges, whose free atoms are spherical, spin-restricted Hartree–Fock ones.", "energies": "Single points on those structures in def2-TZVPD, with no counterpoise correction. ωB97M-V is the main method, and each molecule has the spin that is lowest in it. Open shells are unrestricted, and so is a singlet saddle, pair's complex or molecule with a partly filled d shell, where ωB97X-D3(BJ) finds that lower. Those states were tested for stability only in that functional, from which the others start. The d⁰ molecules of Cr, Ru and Os were tested too, unless a doubt says otherwise, but are taken as open shells only where all four functionals prefer that by 8 kJ/mol or more, since exact exchange favours it. Other singlet molecules are restricted and untested. r²SCAN has no exact exchange, and usually puts barriers too low. Spin–orbit coupling is left out, but for the levels of free O, OH and halogen atoms, which are from separate first-order PBE0 runs in our DFT code.", "thermal_terms": "Ideal gases at 1 bar, of rigid rotors with unscaled harmonic vibrations, each in one conformer. The entropy of modes under about 100 cm⁻¹ is damped by Grimme's formula. All the methods share these terms.", "rates": "Transition-state theory from the free reactants over each saddle, with Eckart's tunnelling. That is in series with their meeting, as hard spheres 5 Å across, and with the products' parting, by detailed balance with such a meeting (or for a single product, with its falling apart at kT/h). They're forward rates, in the limit of high pressure, with any complex in a steady state. An error of 10 kJ/mol changes one eightfold at 300 °C. The shared entropies' error can be tenfold too, and isn't in the spread."}, "known_errors": ["Against measurements on small molecules, ωB97M-V missed three of our five marks. Its reaction enthalpies are off by 7 kJ/mol on average (8%) in 27 cases with no transition metal, which passed, and by 20 (24%) in 14 with one, which missed. Its 16 rates of abstraction are off threefold on average, which passed. Its 12 other rates are off twentyfold, and their changes between like cases by 106%, which missed. The worst are its only two of transition metals: Ti(NMe2)4 with NH3 is ten million times too slow, for no known reason, and Fe(CO)4 with H2, which changes spin, 20,000 times too fast. Its 20 activation energies are off by 7 kJ/mol (42%), which missed. In that order CCSD(T), which lacks that Ti case, is off by 6%, 16%, elevenfold, eightfold and 21%. Four more cases have no calculated rate. Nearly all the rates are of silanes and germanes, and none is of Mo, W, Ru, Rh or Ir, nor of an exchange between centres, a silylation, an addition to an oxo or a transfer of O.", "In 47 random cases with a rate, most of them small, a separate search from other random starts gave one over ten times higher in 1 (2%), by 300,000 times, and over ten times lower in 2.", "DFT refines only the potential's lowest saddle for a stage, unless that fails. "], "molecules": {"Mo((CH3)3CN)2Cl2": {"spin": "singlet", "reacting_bonds": ["C–H 1.10 Å, order 0.97"], "charges_e": ["Mo +0.70", "C -0.11"], "dipole_D": 4.98, "symmetry_number": 2}, "CH3": {"spin": "doublet", "dipole_D": 0.0, "symmetry_number": 6}, "Mo(CH3C(CH2)(CH3)N)((CH3)3CN)Cl2": {"spin": "doublet", "charges_e": ["Mo +0.70"], "dipole_D": 5.01, "symmetry_number": 1}, "CH4": {"spin": "singlet", "reacting_bonds": ["C–H 1.10 Å, order 1.00"], "dipole_D": 0.0, "symmetry_number": 12}}, "reaction_enthalpy_at_298_K_kJ_mol": {"ωB97M-V": -10.1, "PW6B95-D3(BJ)": -13.9, "PBE0-D3(BJ)": -12.2, "r²SCAN-D4": -12.5, "range": "3.8 kJ/mol, 31% of their mean size", "signs": "agree"}, "of_which_zero_point_kJ_mol": 0.8, "reaction_entropy_at_298_K_J_mol_K": 4.6, "ωB97M-V_reaction_free_energy_at_1_bar_kJ_mol": {"100 °C": -11.8, "200 °C": -12.1, "300 °C": -12.5, "400 °C": -12.8}, "paths": [{"whole_spin": "doublet", "tries": 224, "path": "The lowest found. A lower one may exist.", "stages": [{"saddle_between": "the reactants' complex and the products' complex, by descents on the potential, whose saddle is like this one", "imaginary_mode_cm-1": "1841i", "enthalpy_over_the_free_reactants_at_298_K_kJ_mol": {"ωB97M-V": 50.4, "PW6B95-D3(BJ)": 41.1, "PBE0-D3(BJ)": 36.2, "r²SCAN-D4": 37.1, "range": "14.2 kJ/mol, 34% of their mean size", "signs": "agree"}, "of_which_zero_point_kJ_mol": -3.0, "entropy_at_298_K_J_mol_K": -134.0, "parting": ["C–H 1.34 Å, order 0.50"], "forming": ["C–H 1.35 Å, order 0.56"], "charge_on_the_first_reactants_atoms_e": 0.02, "spin_on_them": 0.51, "structure_Å": "Mo 0.00 0.00 0.00; C -0.94 -3.08 -2.01; H -0.84 -4.02 -2.59; H -1.75 -2.48 -2.44; H -1.21 -3.34 -0.97; C 0.38 -2.30 -2.05; C 1.53 -3.10 -1.41; H 1.29 -3.37 -0.38; H 2.45 -2.50 -1.41; H 1.71 -4.02 -1.98; C 0.74 -1.92 -3.50; H 1.66 -1.32 -3.52; H -0.07 -1.32 -3.94; H 0.88 -2.82 -4.11; N 0.20 -1.07 -1.31; C -0.72 -3.16 1.97; H -1.96 -2.81 1.62; H -0.86 -3.92 2.75; H -0.28 -3.59 1.06; C 0.00 -1.92 2.46; C -0.68 -1.37 3.73; H -0.65 -2.12 4.53; H -1.73 -1.12 3.52; H -0.17 -0.46 4.07; C 1.49 -2.21 2.73; H 1.59 -2.97 3.52; H 1.98 -2.58 1.82; H 2.00 -1.29 3.06; N -0.06 -0.88 1.46; Cl -2.03 1.03 -0.26; Cl 1.88 1.30 0.09; C -3.21 -2.42 1.27; H -3.12 -1.36 1.01; H -3.47 -3.05 0.41; H -3.82 -2.61 2.15"}], "lowest_complexes_found": [{"what": "the reactants' complex", "enthalpy_over_the_free_reactants_at_298_K_kJ_mol": {"ωB97M-V": -5.5, "PW6B95-D3(BJ)": -8.6, "PBE0-D3(BJ)": -6.4, "r²SCAN-D4": -4.8, "range": "3.8 kJ/mol, of values near zero", "signs": "agree"}, "entropy_at_298_K_J_mol_K": -123.9, "parting": ["C–H 1.10 Å, order 0.97"], "forming": ["C–H 4.00 Å, order 0.00"], "other_bonds_between_the_two": ["Mo–C 2.92 Å, order 0.27"], "charge_on_the_first_reactants_atoms_e": -0.05, "spin_on_them": 0.15}]}], "rates": {"°C": [100, 200, 300, 400], "log10_rate_constant_cm3_per_molecule_and_s": {"ωB97M-V": [-19.4, -18.3, -17.4, -16.8], "PW6B95-D3(BJ)": [-18.2, -17.3, -16.6, -16.0], "PBE0-D3(BJ)": [-17.5, -16.7, -16.1, -15.7], "r²SCAN-D4": [-17.6, -16.8, -16.2, -15.7], "range": [1.9, 1.6, 1.3, 1.1]}, "ωB97M-V_log10_chance_per_collision": [-10.2, -9.1, -8.3, -7.7], "ωB97M-V_limited_at_300_°C_by": "a saddle", "ωB97M-V_tunnelling_factor_at_the_highest_saddle": [14.0, 4.5, 2.7, 2.0]}, "doubts": ["Some of these results are doubtful; see the notes after them."], "notes_on_the_results": {"doubts": ["In ωB97X-D3(BJ) Mo(CH3C(CH2)(CH3)N)((CH3)3CN)Cl2 has a doublet form at least 65 kJ/mol lower, in which a new C–N bond has formed, so it may not last."]}, "run_times": ["search over shapes, conformers and spins, with the learned potential OrbMol-v2, 2 runs (30 to 31 atoms): 95 to 108 s each on 16 vCPUs (Intel Xeon).", "ωB97X-D3(BJ) relaxations and vibrations, and single points in four functionals, in PySCF, 2 runs (30 to 31 atoms): 3,933 to 7,053 s each on 16 vCPUs (AMD EPYC).", "search over shapes, conformers and spins, with the learned potential OrbMol-v2, 2 runs (4 to 5 atoms): 9 to 13 s each on 4 vCPUs (AMD EPYC, Intel Xeon).", "ωB97X-D3(BJ) relaxations and vibrations, and single points in four functionals, in PySCF, 2 runs (4 to 5 atoms): 15 to 17 s each on 4 vCPUs (AMD EPYC).", "search for a reaction's path, with the learned potential OrbMol-v2, 2 runs (35 atoms): 1,544 to 1,910 s each on 16 vCPUs (AMD EPYC).", "ωB97X-D3(BJ) saddle search and vibrations, and single points in four functionals, in PySCF (35 atoms): 10,030 s on 16 vCPUs (AMD EPYC).", "ωB97X-D3(BJ) relaxation of a complex, its vibrations, and single points in four functionals, in PySCF (35 atoms): 15,423 s on 16 vCPUs (AMD EPYC)."]}